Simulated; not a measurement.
{"formula": "Bi6ZnO4(AsO4)4", "space_group": "P1", "property": "elastic stiffness", "method": {"name": "r²SCAN, from the stresses under strains of about 1% with the atoms relaxed, at 0 K", "program": "dft", "known_error": "In our tests of r²SCAN on semiconductors and insulators without moments, the bulk modulus was typically 6% from the measured one (167 crystals), and the shear modulus 4%, mostly too high (57)."}, "notes": ["The constants are the independent ones, in Voigt's notation, with x along a and y in the plane of a and b.", "The first three moduli are a polycrystal's, as Hill's means of Reuss's and Voigt's bounds, and they give the sound speeds and the Debye temperature. The hydrostatic bulk modulus is a single crystal's, in the limit of zero pressure. The minimum conductivity is Cahill's estimate of what vibrations alone would carry in the same solid fully disordered, at high temperature, and isn't the crystal's.", "An elastically stable crystal can still have unstable vibrations.", "The values leave out spin–orbit coupling.", "The remaining notes are on the crystal's structure and ground state.", "With spin–orbit coupling a gap in r²SCAN is usually too narrow, so it needn't be nearer the real one than the gap without."], "caution": "The crystal's structure or ground state is in some doubt; see the notes after the results.", "values": {"bulk_modulus_GPa": 58.0, "shear_modulus_GPa": 31.9, "young_modulus_GPa": 80.9, "poisson_ratio": 0.27, "elastically_stable": true, "elastic_constants_GPa": {"C11": 119, "C12": 20.0, "C13": 41.6, "C22": 121, "C23": 49.6, "C33": 85.0, "C44": 46.4, "C55": 37.4, "C66": 23.3, "C14": 9.8, "C15": -18.0, "C16": -0.3, "C24": 4.2, "C25": 0.1, "C26": -0.6, "C34": 8.0, "C35": -6.4, "C36": 9.1, "C45": 9.7, "C46": 0.2, "C56": 5.2}, "density_g_per_cm3": 7.27, "hydrostatic_bulk_modulus_GPa": 55.3, "bulk_modulus_bounds_GPa": [55.3, 60.7], "shear_modulus_bounds_GPa": [28.2, 35.6], "universal_anisotropy_index": 1.4, "bulk_over_shear_modulus": 1.82, "young_moduli_along_x_y_z_GPa": [89.6, 89.2, 50.3], "linear_compressibilities_along_x_y_z_per_TPa": [6.35, 4.31, 7.42], "longitudinal_sound_speed_km_per_s": 3.72, "transverse_sound_speed_km_per_s": 2.09, "mean_sound_speed_km_per_s": 2.33, "debye_temperature_K": 286, "minimum_lattice_thermal_conductivity_W_per_m_K": 0.75}, "structure": {"cell": {"a": 7.033, "b": 7.654, "c": 9.458, "alpha": 105.22, "beta": 95.47, "gamma": 112.55}, "sites": [["Bi", "1a", 0, 0, 0], ["Bi", "1a", 0.0526, 0.6395, 0.5483], ["Bi", "1a", 0.2096, 0.0744, 0.398], ["Bi", "1a", 0.6036, 0.4841, 0.7426], ["Bi", "1a", 0.7486, 0.9145, 0.5849], ["Bi", "1a", 0.8397, 0.5704, 0.1494], ["Zn", "1a", 0.4851, 0.773, 0.0287], ["As", "1a", 0.0661, 0.388, 0.8334], ["As", "1a", 0.3436, 0.5266, 0.2883], ["As", "1a", 0.4529, 0.0377, 0.8358], ["As", "1a", 0.7295, 0.1553, 0.3218], ["O", "1a", 0.0303, 0.4311, 0.0099], ["O", "1a", 0.0645, 0.1613, 0.7637], ["O", "1a", 0.0643, 0.8802, 0.178], ["O", "1a", 0.1521, 0.6085, 0.3086], ["O", "1a", 0.2429, 0.2725, 0.2249], ["O", "1a", 0.2991, 0.9369, 0.9483], ["O", "1a", 0.307, 0.5623, 0.8344], ["O", "1a", 0.3254, 0.9602, 0.6536], ["O", "1a", 0.4754, 0.5977, 0.4685], ["O", "1a", 0.5006, 0.6262, 0.1783], ["O", "1a", 0.5146, 0.0113, 0.3692], ["O", "1a", 0.5555, 0.2901, 0.9034], ["O", "1a", 0.6402, 0.9492, 0.828], ["O", "1a", 0.7209, 0.0442, 0.1381], ["O", "1a", 0.7404, 0.6885, 0.9597], ["O", "1a", 0.7473, 0.3899, 0.3567], ["O", "1a", 0.8511, 0.7379, 0.6917], ["O", "1a", 0.874, 0.3988, 0.7169], ["O", "1a", 0.947, 0.1773, 0.4329], ["O", "1a", 0.9511, 0.8129, 0.4363]], "relaxed_in": "r²SCAN", "starting_structure": "a guess, made by putting other elements into another crystal's structure, and relaxing or resizing it with learned potentials"}, "ground_state": {"method": "r²SCAN", "program": "dft", "energy_above_hull_meV_per_atom": 0, "magnetic_order": "none"}, "notes_on_the_results": {"notes": ["The remaining notes are on the crystal's structure and ground state.", "The ground state's band edges weren't searched for again with spin–orbit coupling, so its gap with that may be too wide.", "Without spin–orbit coupling, a wide gap in r²SCAN of an oxide of Bi is typically within about 10% of the measured edge of absorption."]}, "run_times": {"this_property": ["r²SCAN relaxation in a fixed cell for the elastic constants, 13 runs (31 atoms, 48 k-points): from 40 s (3 steps) to 2.9 min (8 steps) on 16 vCPUs, summing to 24 min."]}}